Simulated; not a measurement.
{"formula": "Sc5Sn2As", "space_group": "I4/mcm", "property": "orbital make-up of the electronic states", "method": {"name": "r²SCAN, with Löwdin's projections of the states", "program": "our DFT code", "known_error": "In our tests on 61 crystals, our DFT code and VASP agreed within 0.05 eV on a centre and 1 point on a share nine times in ten, but another choice of orbitals often changes a share by 10 to 60% of itself, and typically moves a centre by 0.1 eV, or by 0.3 for an early metal's d and 0.7 for a metal's p."}, "notes": ["Our DFT code projects the states on free atoms' orbitals, made orthogonal by Löwdin's method, and our own script averages over energy, so counts and shares are approximate.", "A shell's centre is the mean energy of the middle 80% of its filled states, over all its element's atoms, and its marks are the means around their 10% and 90% points. Its count includes its share of the bonds, so a formally empty shell has one too.", "Energies are from the Fermi level, and states are counted down to −17 eV. A shell may have gaps between its marks, so its centre is a mean and needn't be a level. Weight in a distant band can pull a mark far out, and the centre too.", "Densities of states are of both spins, and are converged to about 5%, except beside narrow peaks and in dips. Those at the Fermi level are averaged over about 0.1 eV, so beside a steep edge they take in its tail.", "The rest of the states lies in shells that aren't named, such as most elements' outer s, or in no orbital, as between the atoms. Most metals' empty p shells aren't projected on, so their neighbours' counts and shares take in part of that weight.", "The d shell of Sc is wide enough to take in part of the neighbours' states, so its weight in the filled states and at the Fermi level can be too high.", "These states are calculated without spin–orbit coupling, which would split Sn 5p.", "The remaining notes are on the crystal's structure and ground state.", "r²SCAN can give a metal moments that are too large, or that the real one lacks, and can choose the wrong order."], "caution": "The crystal's structure or ground state is in some doubt; see the notes after the results.", "values": {"filled_shells": {"Sc 3d": {"electrons_per_atom": 1.9, "centre_eV": -1.52, "lower_mark_eV": -4.9, "upper_mark_eV": -0.2}, "Sn 5s": {"electrons_per_atom": 1.4, "centre_eV": -7.91, "lower_mark_eV": -9.2, "upper_mark_eV": -5.0}, "Sn 5p": {"electrons_per_atom": 3.3, "centre_eV": -2.61, "lower_mark_eV": -5.0, "upper_mark_eV": -1.1}, "As 4s": {"electrons_per_atom": 1.7, "centre_eV": -11.3, "lower_mark_eV": -11.4, "upper_mark_eV": -10.0}, "As 4p": {"electrons_per_atom": 4.1, "centre_eV": -3.35, "lower_mark_eV": -4.5, "upper_mark_eV": -1.9}}, "states_at_the_fermi_level_per_eV_per_atom": 0.79, "mean_states_per_eV_per_atom_in_ranges_from_the_fermi_level": {"−1.5 to 0 eV": 0.57, "−0.3 to 0 eV": 0.75, "0 to 0.3 eV": 0.74, "0 to 1.5 eV": 0.81}, "shares_at_the_fermi_level_percent": {"Sc 3d": 85, "Sn 5p": 6, "As 4p": 1, "the rest": 7}, "states_at_the_fermi_level_per_eV_per_atom_of_its_element": {"Sc 3d": 1.07, "Sn 5s": 0.009, "Sn 5p": 0.2, "As 4s": 0.005, "As 4p": 0.057}}, "structure": {"cell": {"a": 7.489, "c": 12.755}, "sites": [["Sc", "4c", 0, 0, 0], ["Sc", "16l", 0.1594, 0.6594, 0.1561], ["Sn", "8h", 0.358, 0.858, 0], ["As", "4a", 0, 0, 0.25]], "relaxed_in": "r²SCAN", "starting_structure": "a guess, made by putting other elements into a known structure and scaling its cell"}, "ground_state": {"method": "r²SCAN", "program": "our DFT code", "energy_above_hull_meV_per_atom": 182, "magnetic_order": "ferromagnetic", "kind_of_order_is_decided_in_this_method": false}, "notes_on_the_results": {"notes": ["Within 1.5 eV of the Fermi level the density of states, per eV and atom and averaged over about 0.1 eV, is highest (1.15) at +0.65 eV. Within 1.5 eV of the Fermi level it is lowest (0.18) at −1.20 eV.", "The remaining notes are on the crystal's structure and ground state.", "The magnetic order is undecided, since the lowest states are too close to rank with confidence."]}, "run_times": {"this_property": ["Our DFT code, r²SCAN single point with density of states (16 atoms, 6×6×6 k-mesh, 11×11×11 k-mesh for the density of states, spin-polarised): 78 s on 16 vCPUs (AMD EPYC)."]}}